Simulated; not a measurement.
{"reaction": "Nb(CH3)3Cl2 + SiCl2 → Nb(SiCl3)(CH3)3Cl", "what": "Insertion in the gas: SiCl2 inserts into the Nb–Cl bond.", "about": "One reaction of two uncharged molecules in the gas. The first is a precursor for atomic layer or chemical vapour deposition, a fragment of one or the product of its earlier exchanges, and the other a co-reactant, etchant, by-product or radical that it may meet. Such reactions run where doses overlap, and are only analogues of those on a surface. The reaction was listed by rule, so the same pair may react faster in another way, and its molecules may never have been made. Each is taken as a monomer, though some, such as BH3 and many of Al's, dimerise. Formulas show which atoms are joined, and no multiple bonds.", "method": {"program": "PySCF 2.15.1, in Gaussian basis sets with density fitting. Elements beyond Kr have scalar-relativistic core potentials, and lighter ones no relativity.", "search": "The learned potential OrbMol-v2 searched each molecule's shapes, conformers and spins. It sought the path from random guesses with the bonds half made, and by drawing the free molecules together, and followed each saddle down on both sides. Isomers of one complex are taken to interconvert freely.", "structures": "The lowest few forms of each molecule and the lowest path's saddles were relaxed in ωB97X-D3(BJ), in def2-TZVP with def2-SVP on C and H. So were that path's intermediates, and the reactants' complex and the deepest one where the potential binds them by over 34 kJ/mol, in one whole spin. That functional also gave the harmonic vibrations (by finite differences), the dipoles, the Mayer bond orders and the Hirshfeld charges, whose free atoms are spherical, spin-restricted Hartree–Fock ones.", "energies": "Single points on those structures in def2-TZVPD, with no counterpoise correction. ωB97M-V is the main method, and each molecule has the spin that is lowest in it. Open shells are unrestricted, and so is a singlet saddle, pair's complex or molecule with a partly filled d shell, where ωB97X-D3(BJ) finds that lower. Those states were tested for stability only in that functional, from which the others start. The d⁰ molecules of Cr, Ru and Os were tested too, unless a doubt says otherwise, but are taken as open shells only where all four functionals prefer that by 8 kJ/mol or more, since exact exchange favours it. Other singlet molecules are restricted and untested. r²SCAN has no exact exchange, and usually puts barriers too low. Spin–orbit coupling is left out, but for the levels of free O, OH and halogen atoms, which are from separate first-order PBE0 runs in our DFT code.", "CCSD(T)": "On restricted Hartree–Fock orbitals with a frozen core, in def2-TZVPP, plus MP2's change on going to def2-QZVPP. It isn't extrapolated to a complete basis. Transition metals' outer s and p shells, and the d shells of Ga to Br and In to I, are correlated in these valence bases with no counterpoise correction, which overbinds their saddles and complexes (by up to 26 kJ/mol, or 39%, in a few tests in MP2).", "thermal_terms": "Ideal gases at 1 bar, of rigid rotors with unscaled harmonic vibrations, each in one conformer. The entropy of modes under about 100 cm⁻¹ is damped by Grimme's formula. All the methods share these terms.", "rates": "Transition-state theory from the free reactants over each saddle, with Eckart's tunnelling. That is in series with their meeting, as hard spheres 5 Å across, and with the products' parting, by detailed balance with such a meeting (or for a single product, with its falling apart at kT/h). They're forward rates, in the limit of high pressure, with any complex in a steady state. An error of 10 kJ/mol changes one eightfold at 300 °C. The shared entropies' error can be tenfold too, and isn't in the spread."}, "known_errors": ["Against measurements on small molecules, ωB97M-V missed three of our five marks. Its reaction enthalpies are off by 7 kJ/mol on average (8%) in 27 cases with no transition metal, which passed, and by 20 (24%) in 14 with one, which missed. Its 16 rates of abstraction are off threefold on average, which passed. Its 12 other rates are off twentyfold, and their changes between like cases by 106%, which missed. The worst are its only two of transition metals: Ti(NMe2)4 with NH3 is ten million times too slow, for no known reason, and Fe(CO)4 with H2, which changes spin, 20,000 times too fast. Its 20 activation energies are off by 7 kJ/mol (42%), which missed. In that order CCSD(T), which lacks that Ti case, is off by 6%, 16%, elevenfold, eightfold and 21%. Four more cases have no calculated rate. Nearly all the rates are of silanes and germanes, and none is of Mo, W, Ru, Rh or Ir, nor of an exchange between centres, a silylation, an addition to an oxo or a transfer of O.", "In 47 random cases with a rate, most of them small, a separate search from other random starts gave one over ten times higher in 1 (2%), by 300,000 times, and over ten times lower in 2.", "DFT refines only the potential's lowest saddle for a stage, unless that fails. "], "molecules": {"Nb(CH3)3Cl2": {"spin": "singlet", "reacting_bonds": ["Nb–Cl 2.32 Å, order 1.15"], "charges_e": ["Nb +0.79"], "dipole_D": 0.05, "symmetry_number": 6}, "SiCl2": {"spin": "singlet", "dipole_D": 0.89, "symmetry_number": 2}, "Nb(SiCl3)(CH3)3Cl": {"spin": "singlet", "reacting_bonds": ["Nb–Si 2.56 Å, order 0.94", "Si–Cl 2.06 Å, order 1.16"], "charges_e": ["Nb +0.69", "Si +0.19"], "dipole_D": 3.77, "symmetry_number": 1}}, "the_parted_bond_in_the_product": "Nb–Cl 4.02 Å, order 0.03", "reaction_enthalpy_at_298_K_kJ_mol": {"ωB97M-V": -93.6, "PW6B95-D3(BJ)": -99.0, "PBE0-D3(BJ)": -112.1, "r²SCAN-D4": -101.5, "CCSD(T)": -95.8, "range": "18.5 kJ/mol, 18% of their mean size", "signs": "agree"}, "of_which_zero_point_kJ_mol": 6.8, "reaction_entropy_at_298_K_J_mol_K": -183.0, "ωB97M-V_reaction_free_energy_at_1_bar_kJ_mol": {"100 °C": -25.4, "200 °C": -7.5, "300 °C": 10.2, "400 °C": 27.5}, "paths": [{"whole_spin": "singlet", "tries": 64, "path": "The lowest found. A lower one may exist.", "stages": [{"no_barrier": "On the potential the free reactants can fall together into the product with no barrier. ωB97X-D3(BJ) single points at 23 places on that approach, from +2 to -134 kJ/mol over those molecules in their lowest spins, show none over 4 kJ/mol, though one between two of them wouldn't show, and that functional and basis tend to bind more than ωB97M-V does."}], "lowest_complexes_found": [{"what": "the reactants' complex", "enthalpy_over_the_free_reactants_at_298_K_kJ_mol": {"ωB97M-V": -29.3, "PW6B95-D3(BJ)": -42.5, "PBE0-D3(BJ)": -30.3, "r²SCAN-D4": -19.8, "range": "22.7 kJ/mol, 74% of their mean size", "signs": "agree"}, "entropy_at_298_K_J_mol_K": -215.6, "parting": ["Nb–Cl 2.72 Å, order 0.47"], "forming": ["Nb–Si 3.33 Å, order 0.05", "Si–Cl 2.21 Å, order 0.84"], "other_bonds_between_the_two": ["Nb–Cl 2.73 Å, order 0.47", "Nb–Cl 2.73 Å, order 0.47"], "charge_on_the_first_reactants_atoms_e": -0.02}]}], "rates": {"no_saddle": "The methods enter only by the reaction's free energy, so their agreement says nothing of the rate's error.", "°C": [100, 200, 300, 400], "log10_rate_constant_cm3_per_molecule_and_s": {"ωB97M-V": [-9.6, -9.5, -9.5, -9.5], "PW6B95-D3(BJ)": [-9.6, -9.5, -9.5, -9.4], "PBE0-D3(BJ)": [-9.6, -9.5, -9.5, -9.4], "r²SCAN-D4": [-9.6, -9.5, -9.5, -9.4], "CCSD(T)": [-9.6, -9.5, -9.5, -9.5], "range": [0.0, 0.0, 0.0, 0.1]}, "ωB97M-V_log10_chance_per_collision": [0.0, 0.0, 0.0, 0.0], "ωB97M-V_limited_at_300_°C_by": "the reactants' meeting, so this is only a ceiling, and the need to line up can make the real rate far lower"}, "doubts": ["A single product has to lose its energy in collisions, so at a reactor's low pressure the rate can be far lower, or the product may fall apart in another way."], "run_times": ["search over shapes, conformers and spins, with the learned potential OrbMol-v2, 3 runs (3 to 18 atoms): 10 to 77 s each on 4 vCPUs (AMD EPYC).", "ωB97X-D3(BJ) relaxations and vibrations, and single points in four functionals, in PySCF (15 atoms): 662 s on 8 vCPUs (AMD EPYC).", "ωB97X-D3(BJ) relaxations and vibrations, and single points in four functionals, in PySCF (3 atoms): 74 s on 4 vCPUs (AMD EPYC).", "ωB97X-D3(BJ) relaxations and vibrations, and single points in four functionals, in PySCF (18 atoms): 1,420 s on 16 vCPUs (AMD EPYC).", "search for a reaction's path, with the learned potential OrbMol-v2 (18 atoms): 425 s on 16 vCPUs (AMD EPYC).", "ωB97X-D3(BJ) single points along a path, in PySCF (18 atoms): 344 s on 16 vCPUs (AMD EPYC).", "ωB97X-D3(BJ) relaxation of a complex, its vibrations, and single points in four functionals, in PySCF (18 atoms): 1,559 s on 16 vCPUs (AMD EPYC).", "CCSD(T) in a triple-zeta basis, and MP2 in that and a quadruple-zeta one, in PySCF (15 atoms): 2,659 s on 16 vCPUs (Intel Xeon).", "CCSD(T) in a triple-zeta basis, and MP2 in that and a quadruple-zeta one, in PySCF (3 atoms): 32 s on 4 vCPUs (AMD EPYC).", "CCSD(T) in a triple-zeta basis, and MP2 in that and a quadruple-zeta one, in PySCF (18 atoms): 7,498 s on 32 vCPUs (AMD EPYC)."]}